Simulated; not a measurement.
{"material": "Pm-3m RbMnF₃(100) on I-42d ZnSnAs₂(100)", "family": "junctions of semiconductors and insulators", "design": {"substrate": "ZnSnAs2", "film": "RbMnF3", "fit": 1}, "method": "One abrupt interface between two stoichiometric slabs in vacuum, at 0 K, with the film strained to the substrate. Indices are on the axes of each space group's standard setting. Each crystal was relaxed beforehand in r²SCAN+rVV10 in VASP. The learned potential PET-MAD ranked its faces and endings, and with D3 chose the arrangement, and but for magnetic metals and some other magnets set the film's thinning and inner displacements and each slab's far face, which DFT holds as they are. r²SCAN+rVV10 in our DFT code (PAW, 480 eV, dipole correction) relaxed up to 6 Å on each side of the interface, and the same atoms of each slab alone, for up to three pairs of endings. The values are those of the pair with the highest work of separation less the cost of its two cuts, which is the potential's less what the bare slabs gain in DFT. Band edges are those of the unstrained bulk crystals in HSE06, plus any spin–orbit shift from r²SCAN in VASP, lined up by the atoms' potentials in each slab's middle, and followed to the interface along any field there.", "check_against_measurements": {"summary": "The valence offsets were compared with published measurements on 103 pairs, whatever face was measured, and the conduction offsets on 40, many of them derived from measured gaps. They were 0.91 and 0.93 eV off (root mean square). Half of the valence offsets were within 0.38 eV, but 19 missed by over 1 eV, and the worst by 3.9 eV. Sorted afterwards, those with a face that is said to be made neutral by a partly filled plane, or with a warning of a field, did no better than predicting no change, and those with a gap of over 6 eV were about 1.2 eV off. The work and the dipole are unchecked. About a fifth of the library was added after this comparison: most of its magnets, ordered alloys and semimetals, every crystal of over 24 atoms, and those with Pr, Nd or a noble gas.", "properties": {"valence offset": {"bar": "missed, with a mean error in a change of 0.92 eV, against a bar of 0.35 and 1.76 for predicting no change", "least_change_taken_as_resolved": "0.95 eV"}, "conduction offset": {"bar": "missed, with a mean error in a change of 0.70 eV, against a bar of 0.35 and 1.42 for predicting no change", "least_change_taken_as_resolved": "0.95 eV"}}}, "warnings": ["HSE06 can miss a magnet's gap by over 1 eV. It makes those of iron(III)'s and chromium(III)'s oxides too wide, and those of manganese(II)'s compounds too narrow.", "Nothing tests how far the two crystals would react in time, or whether this interface could be grown. Other faces, endings or oxygen contents can give very different values."], "caution": "Some of these results are doubtful; see the notes after them.", "substrate": {"formula": "ZnSnAs2", "space_group": "I-42d", "lattice_lengths_A": [5.851, 5.851, 11.709], "face": "(100)", "cells_in_the_ending": 1, "outer_planes_before_relaxing": "ZnSn, As₄ at 1.5 Å, Zn₂Sn₂ at 2.9 Å (the cut goes through a plane of Zn₂Sn₂, and leaves it partly filled, with ZnSn)", "on_the_relaxed_bare_face": "each element's outermost atom lies at a depth of 0.0 Å for Sn, 1.5 Å for Zn and 1.6 Å for As", "hse06_gap_eV": 0.64, "r2scan_rvv10_gap_without_spin_orbit_coupling_eV": 0.35, "spin_orbit_coupling_included": true, "bare_ionisation_energy_eV": 4.39, "bare_electron_affinity_eV": 3.75}, "film": {"formula": "RbMnF3", "space_group": "Pm-3m", "lattice_lengths_A": [4.2, 4.2, 4.2], "face": "(100)", "cells_in_the_ending": 1, "outer_planes_before_relaxing": "Mn₂F₄, Rb₂F₂ at 2.1 Å", "on_the_relaxed_bare_face": "each element's outermost atom lies at a depth of 0.0 Å for F, 0.0 Å for Mn and 2.1 Å for Rb", "space_group_note": "The group is that without the spins. The cell was relaxed in a magnetic order of lower symmetry.", "note": "The lattice lengths are the unstrained crystal's, and the bare levels the strained film's.", "hse06_gap_eV": 5.49, "r2scan_rvv10_gap_without_spin_orbit_coupling_eV": 3.63, "spin_orbit_coupling_included": false, "bare_ionisation_energy_eV": 6.22, "bare_electron_affinity_eV": 0.74}, "fit": "2 cells of RbMnF₃(100) on 1 of ZnSnAs₂(100), with [011] along [010], in 68.5 Å² and 164 atoms; the film is strained by −1.4% and −1.5% in the plane and +1.7% along its normal", "values": {"valence_offset_eV": -1.5, "conduction_offset_eV": 3.34, "work_of_separation_J_per_m2": 0.63, "shortest_distance_across_A": 2.11, "interface_dipole_eV": 0.33, "alignment": "straddling (type I), with the lower conduction edge in ZnSnAs₂ and the higher valence edge in ZnSnAs₂"}, "standard_errors": {}, "definitions": {"valence_offset_eV": "The film's valence edge less the substrate's.", "conduction_offset_eV": "The film's conduction edge less the substrate's.", "work_of_separation_J_per_m2": "The energy to part the interface into two relaxed slabs, with the film still strained.", "shortest_distance_across_A": "The shortest distance between an atom of the substrate and one of the film.", "interface_dipole_eV": "How far joining raises the film's levels against the substrate's, from where a common vacuum level puts them."}, "search": ["the learned potential PET-MAD, with D3's dispersion, relaxed 32 placings of 4 pairs of endings, and has a work of separation of 0.78 J/m² for this one", "ZnSnAs₂ ends, before relaxing and in one cell of its face, in ZnSn, As₄ at 1.5 Å, Zn₂Sn₂ at 2.9 Å (the cut goes through a plane of Zn₂Sn₂, and leaves it partly filled, with ZnSn)", "RbMnF₃ ends, before relaxing and in one cell of its face, in Mn₂F₄, Rb₂F₂ at 2.1 Å", "the potential has no spin, and was given Zn in place of Mn"], "other_endings": ["in the same DFT with ZnSnAs₂ ending in As₂, Zn₂Sn₂ at 1.6 Å, As₄ at 3.1 Å (the cut goes through a plane of As₄, and leaves it partly filled, with As₂), which ranks 0.24 J/m² behind: valence offset −0.91 eV, conduction offset +3.93 eV, dipole +0.30 eV and work of separation 0.32 J/m², with a bare ionisation energy of 5.02 eV for ZnSnAs₂ and Mn–As nearest across (its joined cell's furthest atom, of Zn, moved 0.96 Å; less sure, for a field in a slab and charge in r²SCAN's own bands)", "in the same DFT with RbMnF₃ ending in Rb₂F₂, Mn₂F₄ at 2.1 Å, which ranks 0.39 J/m² behind: valence offset −2.18 eV, conduction offset +2.66 eV, dipole −1.73 eV and work of separation 0.37 J/m², with a bare ionisation energy of 4.84 eV for RbMnF₃ and F–Zn nearest across (its joined cell's furthest atom, of Sn, moved 1.00 Å)"], "bonding": "shortest distance across 2.11 Å (F–Zn, the film's atom first); contacts within 1.17 times their covalent radii and 0.7 Å of both atoms' shortest: F–Sn 1.5 per nm² at 2.18 Å, Mn–As 5.8 per nm² at 2.73–2.80 Å", "magnetism": ["bulk RbMnF₃ is antiferromagnetic, with 4.6 µB on Mn, which came lowest from 4 collinear starts in VASP's r²SCAN before it was relaxed, by 14 meV for each magnetic atom; longer and non-collinear orders weren't tried, and the real crystal's may differ", "in our DFT code's spheres, which differ from VASP's, its magnetic atoms nearest the interface have 4.0 µB on Mn, against 4.1 µB on Mn at the bare face; inside the slab they have 4.1 to 4.2 µB on Mn", "RbMnF₃'s cells are counted as magnetic ones, and its slab's moments needn't cancel", "RbMnF₃'s edges leave out spin–orbit coupling", "with spins started as in the bulk, the joined cell has 0.0 µB, and its parts 0.0"], "moments_of_the_structures_atoms_bohr_magnetons": [-0.0, -0.0, -0.0, 0.0, 0.0, 0.0, -0.0, -0.0, -0.0, -0.0, 0.0, -0.0, -0.0, 0.0, 0.0, 0.0, -0.0, -0.0, -0.0, -0.0, -0.0, 0.0, -0.0, -0.0, 0.0, 0.0, 0.0, -0.0, -0.0, 0.0, 0.0, -0.0, -0.0, -0.0, -0.0, -0.0, 0.0, 0.0, -0.0, -0.0, 0.0, 0.0, 0.0, -0.0, -0.0, 0.0, -0.0, -0.0, -0.0, -0.0, 0.0, 0.0, -0.0, -0.0, -0.0, 0.0, 0.0, 0.0, -0.01, 0.0, 0.01, -0.01, -0.0, 0.0, 0.0, 0.05, -0.0, -0.05, 4.05, -0.0, 0.0, -4.05, 0.0, -0.0, 0.0, 0.01, 0.0, -0.01, 4.11, -0.0, 0.0, -4.11, 0.0, -0.0, 0.0, 0.0, -0.0, -0.0, 4.16, -0.0, 0.0, -4.16, -0.0, -0.0, 0.0, -0.0, 0.0, 0.0, 4.16, 0.0, -0.0, -4.16, -0.0, 0.0, -0.0, 0.0, -0.0, 0.0, 4.02, 0.0, 0.0, -4.04, -0.0, 0.01, 0.0, 0.05, -0.0, -0.05, 4.05, -0.0, 0.0, -4.05, 0.0, -0.0, 0.0, 0.01, 0.0, -0.01, 4.11, -0.0, 0.0, -4.11, 0.0, -0.0, -0.0, 0.0, 0.0, -0.0, 4.16, -0.0, 0.0, -4.16, 0.0, -0.0, -0.0, 0.0, -0.0, -0.0, 4.16, -0.0, 0.0, -4.16, 0.0, -0.0, 0.0, 0.0, 0.0, -0.01, 4.04, -0.0, 0.0, -4.02, 0.0, -0.01], "structure": {"cell_A": [[5.851, 0.0, 0.0], [0.0, 11.709, 0.0], [0.0, 0.0, 57.6]], "symbols": "Zn Sn As As As As Zn Zn Sn Sn As As As As Zn Zn Sn Sn As As As As Zn Zn Sn Sn As As As As Zn Zn Sn Sn As As As As Zn Zn Sn Sn As As As As Zn Zn Sn Sn As As As As Zn Zn Sn Sn As As As As Zn Sn Rb F Rb F Mn F F Mn F F Rb F Rb F Mn F F Mn F F Rb F Rb F Mn F F Mn F F Rb F Rb F Mn F F Mn F F Rb F Rb F Mn F F Mn F F Rb F Rb F Mn F F Mn F F Rb F Rb F Mn F F Mn F F Rb F Rb F Mn F F Mn F F Rb F Rb F Mn F F Mn F F Rb F Rb F Mn F F Mn F F", "substrate_atoms": 64, "positions_from_the_learned_potential_A": [[5.84, 0.04, 8.63], [5.37, 6.29, 6.97], [4.2, 10.08, 8.77], [1.63, 1.67, 8.75], [0.97, 6.69, 9.15], [4.99, 4.96, 9.17], [3.01, 5.8, 10.44], [0.17, 2.83, 10.35], [2.87, 0.05, 10.38], [5.76, 8.78, 10.46], [1.5, 4.37, 11.76], [4.19, 7.33, 11.95], [4.54, 1.49, 11.85], [1.46, 10.22, 12.02], [0.0, 0.0, 13.35], [2.93, 8.78, 13.35], [0.0, 5.85, 13.35], [2.93, 2.93, 13.35], [4.39, 10.25, 14.67], [1.32, 1.46, 14.81], [1.6, 7.32, 14.81], [4.39, 4.39, 14.95], [2.93, 5.85, 16.27], [0.0, 2.93, 16.27], [2.93, 0.0, 16.27], [0.0, 8.78, 16.27], [1.46, 4.39, 17.6], [4.25, 7.32, 17.74], [4.53, 1.46, 17.74], [1.46, 10.25, 17.88], [0.0, 0.0, 19.2], [2.93, 8.78, 19.2], [0.0, 5.85, 19.2], [2.93, 2.93, 19.2], [4.39, 10.25, 20.53], [1.32, 1.46, 20.66], [1.6, 7.32, 20.66], [4.39, 4.39, 20.8], [2.93, 5.85, 22.13], [0.0, 2.93, 22.13], [2.93, 0.0, 22.13], [0.0, 8.78, 22.13], [1.46, 4.39, 23.45], [4.25, 7.32, 23.59], [4.53, 1.46, 23.59], [1.46, 10.25, 23.73], [0.0, 0.0, 25.05], [2.93, 8.78, 25.05], [0.0, 5.85, 25.05], [2.93, 2.93, 25.05], [4.41, 10.21, 26.32], [1.33, 1.48, 26.51], [1.6, 7.32, 26.49], [4.36, 4.4, 26.66], [2.9, 5.91, 28.04], [0.04, 2.98, 28.0], [2.93, 11.64, 27.91], [5.8, 8.71, 27.98], [1.15, 4.71, 29.46], [4.49, 7.07, 29.49], [4.67, 1.27, 29.46], [1.26, 10.41, 29.5], [2.88, 8.73, 29.96], [2.89, 3.01, 29.79], [4.37, 4.41, 50.6], [1.45, 4.41, 50.63], [1.45, 7.34, 50.6], [4.37, 7.34, 50.63], [1.44, 4.41, 48.65], [2.91, 5.87, 48.63], [2.91, 2.95, 48.63], [4.37, 7.33, 48.65], [5.84, 2.94, 48.63], [5.83, 5.87, 48.63], [1.44, 7.34, 46.59], [4.37, 7.34, 46.61], [4.37, 4.41, 46.59], [1.45, 4.41, 46.61], [4.37, 7.34, 44.58], [5.83, 2.94, 44.58], [5.83, 5.87, 44.58], [1.45, 4.41, 44.58], [2.91, 5.87, 44.58], [2.91, 2.94, 44.58], [4.37, 4.41, 42.45], [1.45, 4.41, 42.45], [1.45, 7.34, 42.45], [4.37, 7.34, 42.45], [1.45, 4.41, 40.31], [2.91, 5.87, 40.31], [2.91, 2.94, 40.31], [4.37, 7.34, 40.31], [5.83, 2.94, 40.31], [5.83, 5.87, 40.31], [1.45, 7.34, 38.18], [4.37, 7.34, 38.18], [4.37, 4.41, 38.18], [1.45, 4.41, 38.18], [4.37, 7.34, 36.16], [5.83, 2.95, 36.14], [5.83, 5.87, 36.12], [1.44, 4.41, 36.15], [2.9, 5.86, 36.14], [2.9, 2.95, 36.16], [4.33, 4.4, 34.12], [1.47, 4.35, 34.08], [1.46, 7.35, 34.14], [4.32, 7.39, 34.11], [1.29, 4.56, 32.08], [2.88, 5.86, 32.11], [2.93, 2.92, 31.88], [4.43, 7.3, 32.09], [5.82, 2.92, 32.07], [5.77, 5.9, 32.35], [4.37, 10.26, 50.6], [1.45, 10.26, 50.63], [1.45, 1.48, 50.6], [4.37, 1.48, 50.63], [1.44, 10.26, 48.65], [2.91, 0.02, 48.63], [2.91, 8.8, 48.63], [4.37, 1.48, 48.65], [5.84, 8.8, 48.63], [5.83, 0.02, 48.63], [1.44, 1.48, 46.59], [4.37, 1.48, 46.61], [4.37, 10.26, 46.59], [1.45, 10.26, 46.61], [4.37, 1.48, 44.58], [5.83, 8.8, 44.58], [5.83, 0.02, 44.58], [1.45, 10.26, 44.58], [2.91, 0.02, 44.58], [2.91, 8.8, 44.58], [4.37, 10.26, 42.45], [1.45, 10.26, 42.45], [1.45, 1.48, 42.45], [4.37, 1.48, 42.45], [1.45, 10.26, 40.31], [2.91, 0.02, 40.31], [2.91, 8.8, 40.31], [4.37, 1.48, 40.31], [5.83, 8.8, 40.31], [5.83, 0.02, 40.31], [1.45, 1.48, 38.18], [4.37, 1.48, 38.18], [4.37, 10.26, 38.18], [1.45, 10.26, 38.18], [4.37, 1.48, 36.16], [5.84, 8.8, 36.15], [5.84, 0.03, 36.13], [1.45, 10.26, 36.18], [2.92, 0.02, 36.15], [2.91, 8.8, 36.18], [4.38, 10.24, 34.14], [1.51, 10.23, 34.16], [1.47, 1.5, 34.13], [4.34, 1.52, 34.11], [1.41, 10.3, 32.16], [2.93, 0.02, 32.1], [2.9, 8.82, 32.0], [4.5, 1.33, 32.12], [0.01, 8.82, 32.12], [0.05, 11.7, 32.29]], "relaxed_positions_A": [[5.84, 0.04, 8.63], [5.37, 6.29, 6.97], [4.2, 10.08, 8.77], [1.63, 1.67, 8.75], [0.97, 6.69, 9.15], [4.99, 4.96, 9.17], [3.01, 5.8, 10.44], [0.17, 2.83, 10.35], [2.87, 0.05, 10.38], [5.76, 8.78, 10.46], [1.5, 4.37, 11.76], [4.19, 7.33, 11.95], [4.54, 1.49, 11.85], [1.46, 10.22, 12.02], [0.0, 0.0, 13.35], [2.93, 8.78, 13.35], [0.0, 5.85, 13.35], [2.93, 2.93, 13.35], [4.39, 10.25, 14.67], [1.32, 1.46, 14.81], [1.6, 7.32, 14.81], [4.39, 4.39, 14.95], [2.93, 5.85, 16.27], [0.0, 2.93, 16.27], [2.93, 0.0, 16.27], [0.0, 8.78, 16.27], [1.46, 4.39, 17.6], [4.25, 7.32, 17.74], [4.53, 1.46, 17.74], [1.46, 10.25, 17.88], [0.0, 0.0, 19.2], [2.93, 8.78, 19.2], [0.0, 5.85, 19.2], [2.93, 2.93, 19.2], [4.39, 10.25, 20.53], [1.32, 1.46, 20.66], [1.6, 7.32, 20.66], [4.39, 4.39, 20.8], [2.93, 5.85, 22.13], [0.0, 2.93, 22.13], [2.93, 0.0, 22.13], [0.0, 8.78, 22.13], [1.46, 4.39, 23.45], [4.25, 7.32, 23.59], [4.53, 1.46, 23.59], [1.46, 10.25, 23.73], [0.0, 0.0, 25.05], [2.93, 8.78, 25.05], [0.0, 5.85, 25.05], [2.93, 2.93, 25.05], [4.42, 10.2, 26.34], [1.34, 1.47, 26.52], [1.6, 7.32, 26.5], [4.36, 4.4, 26.66], [2.89, 5.9, 28.02], [0.05, 2.98, 27.98], [2.94, 11.65, 27.91], [5.8, 8.71, 27.99], [1.13, 4.73, 29.48], [4.48, 7.06, 29.52], [4.66, 1.29, 29.48], [1.28, 10.41, 29.53], [2.89, 8.72, 30.04], [2.89, 3.05, 29.79], [4.37, 4.41, 51.03], [1.45, 4.41, 51.06], [1.45, 7.34, 51.03], [4.37, 7.34, 51.06], [1.45, 4.41, 49.08], [2.91, 5.88, 49.06], [2.91, 2.95, 49.06], [4.37, 7.34, 49.08], [5.84, 2.95, 49.06], [5.83, 5.88, 49.06], [1.45, 7.34, 47.02], [4.37, 7.34, 47.04], [4.37, 4.41, 47.02], [1.45, 4.41, 47.04], [4.37, 7.34, 45.01], [5.84, 2.95, 45.01], [5.84, 5.88, 45.01], [1.45, 4.41, 45.01], [2.91, 5.88, 45.01], [2.91, 2.95, 45.01], [4.37, 4.41, 42.88], [1.45, 4.41, 42.88], [1.45, 7.34, 42.88], [4.37, 7.34, 42.88], [1.45, 4.41, 40.74], [2.91, 5.88, 40.74], [2.91, 2.95, 40.74], [4.37, 7.34, 40.74], [5.84, 2.95, 40.74], [5.84, 5.88, 40.74], [1.45, 7.34, 38.61], [4.37, 7.34, 38.61], [4.37, 4.41, 38.61], [1.45, 4.41, 38.61], [4.37, 7.34, 36.48], [5.83, 2.95, 36.49], [5.84, 5.87, 36.46], [1.45, 4.41, 36.47], [2.91, 5.88, 36.49], [2.91, 2.95, 36.52], [4.35, 4.41, 34.39], [1.51, 4.33, 34.34], [1.47, 7.36, 34.39], [4.31, 7.41, 34.37], [1.35, 4.52, 32.24], [2.91, 5.87, 32.35], [2.95, 2.97, 31.96], [4.43, 7.3, 32.24], [5.84, 2.94, 32.33], [5.81, 5.89, 32.6], [4.37, 10.27, 51.03], [1.45, 10.27, 51.06], [1.45, 1.49, 51.03], [4.37, 1.49, 51.06], [1.45, 10.27, 49.08], [2.91, 0.02, 49.06], [2.91, 8.8, 49.06], [4.37, 1.48, 49.08], [5.84, 8.8, 49.06], [5.83, 0.02, 49.06], [1.45, 1.49, 47.02], [4.37, 1.49, 47.04], [4.37, 10.27, 47.02], [1.45, 10.27, 47.04], [4.37, 1.49, 45.01], [5.84, 8.8, 45.01], [5.84, 0.02, 45.01], [1.45, 10.27, 45.01], [2.91, 0.02, 45.01], [2.91, 8.8, 45.01], [4.37, 10.27, 42.88], [1.45, 10.27, 42.88], [1.45, 1.49, 42.88], [4.37, 1.49, 42.88], [1.45, 10.27, 40.74], [2.91, 0.02, 40.74], [2.91, 8.8, 40.74], [4.37, 1.49, 40.74], [5.84, 8.8, 40.74], [5.84, 0.02, 40.74], [1.45, 1.49, 38.61], [4.37, 1.49, 38.61], [4.37, 10.27, 38.61], [1.45, 10.27, 38.61], [4.37, 1.49, 36.48], [5.84, 8.8, 36.5], [5.84, 0.03, 36.46], [1.45, 10.27, 36.49], [2.91, 0.03, 36.49], [2.91, 8.81, 36.53], [4.37, 10.25, 34.39], [1.51, 10.22, 34.38], [1.46, 1.5, 34.39], [4.31, 1.55, 34.35], [1.41, 10.31, 32.28], [2.91, 0.04, 32.34], [2.9, 8.8, 32.15], [4.46, 1.4, 32.26], [-0.01, 8.82, 32.36], [0.01, 11.72, 32.55]], "largest_force_eV_per_A": 0.05}, "notes_on_the_results": {"known_limit": "Our DFT code often warns that a k-mesh, which is shifted off Γ, lacks the crystal's symmetry. For 107 bulk crystals with that warning, the HSE06 gaps were within 0.1 eV of VASP's. Its effect on the slabs is untested. ", "warnings": ["ZnSnAs₂'s bare levels, and so the dipole, are those of its partly filled plane, and may be far from a real surface's. So may the line-up, where the crystals hardly bond.", "The slab of RbMnF₃ carries a field, by which its levels are put 0.22 eV higher at the interface than in its middle. The values are less sure for that."]}, "run_times": ["structure search with the learned potential PET-MAD and D3 (164 atoms): 463 s on 16 vCPUs (AMD EPYC).", "r²SCAN+rVV10 potentials and edges of a bulk crystal in our DFT code, 2 runs (8 to 10 atoms): 6 to 14 s each on 16 vCPUs (AMD EPYC, Intel Xeon).", "HSE06 band edges of a bulk crystal in our DFT code, 2 runs (8 to 10 atoms): 9 to 15 s each on 16 vCPUs (AMD EPYC).", "r²SCAN+rVV10 relaxation of a slab in our DFT code, 4 runs (164 atoms): 739 to 3,732 s each on 60 vCPUs (Intel Xeon).", "r²SCAN+rVV10 single point of a slab in our DFT code, 3 runs (164 atoms): 237 to 426 s each on 60 vCPUs (AMD EPYC, Intel Xeon).", "r²SCAN+rVV10 relaxation of a slab in our DFT code, 4 runs (64 to 100 atoms): 107 to 558 s each on 16 vCPUs (AMD EPYC, Intel Xeon).", "r²SCAN+rVV10 single point of a slab in our DFT code, 4 runs (64 to 100 atoms): 42 to 95 s each on 16 vCPUs (AMD EPYC, Intel Xeon)."]}